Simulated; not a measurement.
{"property": "binding of a point defect to a dislocation", "host": "Cu", "host_structure": "fcc", "dislocation": "1/2⟨110⟩ edge dislocation", "burgers_vector": "1/2⟨110⟩, 2.52 Å long", "line": "⟨112⟩", "glide_plane": "{111}", "defect": "Zn in place of Cu", "series": ["Substitutes for Cu, and its vacancy, at the 1/2⟨110⟩ edge dislocation in Cu, by defect", "Zn in place of Cu at the dislocations of Cu, by dislocation", "Substitutional Zn at the 1/2⟨110⟩ edge dislocation in fcc elements, by host"], "definition": "The defect's energy in the perfect crystal less that at its best place found at the core, each over the same cell without it, so that a positive value means attraction. The defect is defined by the atoms added and removed, and may take any shape.", "cell": "A periodic cell of 744 atoms, 8.7 Å long along the line, has two straight dislocations of opposite sign. Each lies 22 Å from the nearest other, and the cell was strained to cancel its mean normal stresses across the line, which leaves shear stresses of up to 0.7 GPa. Like dislocations repeat every 39 Å on a glide plane, which makes a split or spread core narrower than a lone one. One dislocation takes the defect.", "method": "Plane-wave PAW DFT in our DFT code, at 0 K, with no vibrations or spin–orbit coupling. Every run has a cutoff of 330 eV (the middle of its fade, and below the program's default for many elements), with our DFT code's larger frozen core for Cu, and Gaussian smearing of 0.25 eV. PBEsol relaxed the structures, at its own lattice. The values in r²SCAN and RPBE are single points on those, scaled to each one's own volume. Each supercell's energy follows our DFT code's search for lower electronic states, magnetic ones included. The reference is a perfect supercell of 288 atoms with the same length along the line. Forces are under 0.02 eV/Å, with the atoms over 10 Å across the line from the defect held, on a 1×1×2 k-mesh that is shifted by a quarter step. Half-shifted meshes of 2×2×7 and 3×3×7 in the two cells, run from the same moments with no new search, change PBEsol's binding by +0.04 eV, which is added to each method's value. They also decide between places within 0.08 eV.", "search": "At the core the learned potential PET-MAD made 47 relaxations, from unlike sites and from random leaps. DFT relaxed 5 structures: the lowest of those and some sites picked for their strain or bonding. The perfect crystal was searched likewise, with 1 in DFT.", "known_errors": "This kind of calculation narrowly missed its check against measurements. r²SCAN gave 9 of 13 bindings within a factor of 1.5 (median error 18%), while H in Al, N in Fe, O in Ta and Ag in Al were 36 to 70% too weak. Differences between like cases had 13 of 16 signs right, but a median error of 53%, where 50% was allowed. That covers only the hosts Al, Fe, Ni, Cu, Ag, Ta and W. In a test with embedded-atom potentials, this cell bound a vacancy 16% more strongly in Al and 26% more strongly in Cu than a cell over twice as wide. In 5 DFT repeats, a line at least half as long again changed the binding by 0.015 eV (3%) on average. In 11 random cases, a search twice as wide and from another seed changed none by over 0.03 eV (3%). On nine bindings in Al, Cu, Mo and W, eight of them in smaller cells, r²SCAN in VASP differed by 0.012 eV (2%) on average, and by at most 0.035 eV (9%). On 27 in Al, Nb and Ta it differed by 0.029 eV (4%) on average, and most for Fe, whose moments differed too: by 0.12 eV (14%) in Ta, and by 0.23 eV in Nb, where our DFT code found no binding. In 58 tests of r²SCAN, PBEsol and RPBE on small cells, these settings gave forces within 0.5% of those at 600 eV with the default cores.", "binding_energy_eV": {"PBEsol": 0.09, "r²SCAN": 0.09, "RPBE": 0.08}, "agreement": "All find attraction. They span 0.01 eV, or 12% of their mean size.", "by_place": {"about": "PBEsol's binding at each unlike place that it relaxed, on the relaxations' mesh, plus the finer meshes' change of the best place's binding. So the other rows can be 0.1 eV off.", "columns": ["x from the core's middle (Å)", "y", "the clean site's volume (% over the crystal's)", "nearest atoms", "binding (eV)"], "rows": [[2.7, 1.3, 5.2, "12 Cu at 2.46–2.74 Å", 0.09], [4.1, 1.3, 5.9, "13 Cu at 2.46–3.01 Å", 0.09], [15.9, -0.4, 0.0, "12 Cu at 2.52–2.54 Å", 0.0, "between the dislocations"], [4.8, -0.8, -2.5, "11 Cu at 2.41–2.56 Å", -0.02], [-4.8, -2.9, -2.6, "12 Cu at 2.45–2.56 Å", -0.05]]}, "structures_in_PBEsol": {"about": "Of the main states. Atoms are given in Å from the guest, with z along the line, and at the core y normal to {111}. The crystal's nearest neighbours are 2.52 Å apart. A Löwdin charge depends on its basis, and suits only a comparison of the two places.", "clean_core": {"atoms_unlike_the_crystal's_by_common_neighbour_analysis_in_4.36_ang_of_line": {"bcc": 2, "hcp": 10, "other": 8}}, "at_the_core": {"ang_from_the_core's_middle": 3.0, "side": "away from the extra half-plane (stretched)", "clean_site's_Voronoi_volume_percent_over_the_crystal's": 5.2, "nearest_atoms": "12 Cu at 2.46–2.74 Å", "ang_off_its_site": 0.0, "host_atoms_that_moved_over_0.3_bonds": 0, "Lowdin_charge_e": 0.78, "moment_added_to_the_cell_muB": 0.0, "atoms": ["Zn 0.00 0.00 0.00", "Cu -0.30 -2.10 -1.25", "Cu 1.33 2.03 0.58", "Cu -1.36 2.02 0.60", "Cu 0.90 -2.11 1.01", "Cu 1.37 0.00 2.16", "Cu -1.36 0.00 -2.17", "Cu -0.01 2.02 -1.60", "Cu -1.36 0.00 2.22", "Cu 1.38 0.01 -2.23", "Cu -2.71 0.01 0.03", "Cu -1.50 -2.08 0.90", "Cu 2.74 0.03 -0.08", "Cu 2.09 -2.10 -1.11", "Cu -0.01 2.01 2.77", "Cu -2.71 -2.06 -1.30", "Cu -2.69 2.01 -1.58", "Cu 2.65 2.06 -1.63", "Cu -0.30 -2.09 3.12"]}, "in_the_perfect_crystal": {"nearest_atoms": "12 Cu at 2.53–2.54 Å", "ang_off_its_site": 0.0, "host_atoms_that_moved_over_0.3_bonds": 0, "Lowdin_charge_e": 0.79, "moment_added_to_the_cell_muB": 0.0, "atoms": ["Zn 0.00 0.00 0.00", "Cu 1.27 0.00 2.19", "Cu -1.27 0.00 -2.19", "Cu -1.27 0.00 2.19", "Cu 1.27 0.00 -2.19", "Cu -1.27 -2.07 -0.73", "Cu 1.27 2.07 0.73", "Cu 1.27 -2.07 -0.73", "Cu -1.27 2.07 0.73", "Cu 0.00 -2.07 1.46", "Cu -2.54 0.00 0.00", "Cu 2.54 0.00 0.00", "Cu 0.00 2.07 -1.47", "Cu 0.00 -2.06 -2.91", "Cu 0.00 2.06 2.91", "Cu 2.52 -2.06 1.46", "Cu -2.52 -2.06 1.46", "Cu 2.52 2.06 -1.46", "Cu -2.52 2.06 -1.46"]}}, "run_times": ["PBEsol relaxation of the host alone in the dipole's cell, with a search for lower electronic states, in our DFT code (744 atoms): 177 s on one H200.", "a search of a defect's sites and shapes, with the learned potential PET-MAD, 2 runs (288 to 744 atoms): 125 to 187 s each on 16 vCPUs (AMD EPYC, Intel Xeon).", "PBEsol relaxation of the defect in the dipole's cell, with a search for lower electronic states, in our DFT code, 5 runs (744 atoms): 159 to 172 s each on one H200.", "PBEsol single point of the host alone in the dipole's cell, on a finer mesh, in our DFT code (744 atoms): 81 s on one H200.", "PBEsol single point of the defect in the dipole's cell, on a finer mesh, in our DFT code, 2 runs (744 atoms): 83 to 85 s each on one H200.", "r²SCAN single point of the defect in the dipole's cell, with a search for lower electronic states, in our DFT code (744 atoms): 257 s on one H200.", "r²SCAN single point of the host alone in the dipole's cell, with a search for lower electronic states, in our DFT code (744 atoms): 252 s on one H200.", "RPBE single point of the defect in the dipole's cell, with a search for lower electronic states, in our DFT code (744 atoms): 161 s on one H200.", "RPBE single point of the host alone in the dipole's cell, with a search for lower electronic states, in our DFT code (744 atoms): 149 s on one H200.", "PBEsol relaxation of the host alone in the perfect supercell, with a search for lower electronic states, in our DFT code (288 atoms): 675 s on 16 vCPUs (AMD EPYC).", "PBEsol relaxation of the defect in the perfect supercell, with a search for lower electronic states, in our DFT code (288 atoms): 756 s on 16 vCPUs (AMD EPYC).", "PBEsol single point of the host alone in the perfect supercell, on a finer mesh, in our DFT code (288 atoms): 26 s on one H200.", "PBEsol single point of the defect in the perfect supercell, on a finer mesh, in our DFT code (288 atoms): 29 s on one H200.", "r²SCAN single point of the defect in the perfect supercell, with a search for lower electronic states, in our DFT code (288 atoms): 1,167 s on 16 vCPUs (AMD EPYC).", "r²SCAN single point of the host alone in the perfect supercell, with a search for lower electronic states, in our DFT code (288 atoms): 1,146 s on 16 vCPUs (AMD EPYC).", "RPBE single point of the defect in the perfect supercell, with a search for lower electronic states, in our DFT code (288 atoms): 755 s on 16 vCPUs (AMD EPYC).", "RPBE single point of the host alone in the perfect supercell, with a search for lower electronic states, in our DFT code (288 atoms): 707 s on 16 vCPUs (AMD EPYC)."]}